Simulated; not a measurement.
{"formula": "FrCdCl3", "space_group": "Pm-3m", "property": "Bader charges", "method": {"name": "r²SCAN+rVV10, with Bader's analysis of the density", "program": "our DFT code", "known_error": "In our tests on over 100 crystals, our DFT code's and VASP's mean charges of an element differed by 0.01 e in the median, and by about 0.3 e at most, in perchlorates, where our DFT code's match a calculation with all the electrons."}, "notes": ["A Bader charge is not an oxidation state: in a salt it's usually smaller, and in an alloy it also counts how the atoms share the space.", "Our own script averages the atoms' charges, and gives any maximum of the density on a bond between two like atoms of a non-metal or metalloid to those atoms.", "The values leave out spin–orbit coupling.", "The remaining notes are on the crystal's structure and ground state.", "Nearly all the compounds of Fr from which the hull is built are copies of like elements' compounds, so a missing competing phase is likelier than usual.", "The gap of a halide in r²SCAN+rVV10 is typically 25 to 35% too narrow, by our tests."], "values": {"mean_charges_e": {"Fr": 0.89, "Cd": 1.24, "Cl": -0.71}, "mean_basin_volumes_Å3": {"Fr": 39.8, "Cd": 15.5, "Cl": 29.6}}, "structure": {"cell": {"a": 5.243}, "sites": [["Fr", "1a", 0, 0, 0], ["Cd", "1b", 0.5, 0.5, 0.5], ["Cl", "3c", 0, 0.5, 0.5]], "relaxed_in": "r²SCAN+rVV10", "starting_structure": "a guess, made by putting other elements into another crystal's structure, with its cell estimated from like compounds, by learned potentials and a fit to DFT's volumes"}, "ground_state": {"method": "r²SCAN+rVV10", "program": "our DFT code", "energy_above_hull_meV_per_atom": 0, "magnetic_order": "none"}, "run_times": {"this_property": ["Our DFT code, r²SCAN+rVV10 single point with Bader charges (5 atoms, 256 k-points): 15 s on 4 vCPUs (Intel Xeon)."]}}